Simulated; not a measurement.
{"series": "The (111) films of CoSi (B20) whose faces are the two unlike sides of one cut, with the upper ending in Co that, as cut, lies 0.71 Å above the next layer, of Si", "what_changes": "the thickness", "about": "These values are gathered from the members' own records, and the series may have further members that aren't given here. A pair of members is compared in the methods that have both. The methods disagree on it if two put it in opposite orders, each by more than any stated margin, and it's otherwise too close to tell if one is within that margin. Signs are counted likewise. A percentage is null where the mean size is within the margin. Agreement between methods doesn't show that they're right.", "quantities": [{"quantity": "the ballistic conductance per area along [10-1], in 1/(fΩ m²)", "methods_and_checks": ["Plane-wave DFT in VASP, for perfect, free-standing cuts through the crystal, relaxed in r²SCAN in their shortest repeat, and scaled to each other method's lattice. Sizes are nominal. The ballistic conductance counts the open channels at 300 K, and isn't a resistivity. It hasn't been checked against measurements."], "members": [{"member": "0.51 nm, of Co8Si8", "note": "A start with moments didn't settle or gave no result, so a lower magnetic state may be missed. It has moments in r²SCAN, unlike the bulk in these runs. r²SCAN tends to overestimate a metal's moments, so they may be too large or spurious. The methods differ by over half on the largest moment, which is part of their spread.", "r²SCAN": 0.23, "PBEsol": 0.413, "RPBE": 0.317}, {"member": "0.76 nm, of Co12Si12", "note": "It has moments in r²SCAN, unlike the bulk in these runs. r²SCAN tends to overestimate a metal's moments, so they may be too large or spurious. The methods differ by over half on the largest moment, which is part of their spread.", "r²SCAN": 0.183, "PBEsol": 0.281, "RPBE": 0.268}, {"member": "1.27 nm, of Co20Si20", "note": "It has moments in r²SCAN, unlike the bulk in these runs. r²SCAN tends to overestimate a metal's moments, so they may be too large or spurious. The methods differ by over half on the largest moment, which is part of their spread.", "r²SCAN": 0.0678, "PBEsol": 0.205, "RPBE": 0.153}, {"member": "1.77 nm, of Co28Si28", "note": "It has moments in r²SCAN, unlike the bulk in these runs. r²SCAN tends to overestimate a metal's moments, so they may be too large or spurious. The methods differ by over half on the largest moment, which is part of their spread.", "r²SCAN": 0.0704, "PBEsol": 0.174, "RPBE": 0.129}], "agreement": {"margin": 0.002, "all methods": {"on_each_member's_sign": {"agree": 4, "disagree": 0}, "on_each_pair's_order": {"agree": 5, "disagree": 1}}, "PBEsol against r²SCAN": {"on_each_member's_sign": {"agree": 4, "disagree": 0}, "on_each_pair's_order": {"agree": 5, "disagree": 1}, "mean_difference": 0.13, "mean_absolute_difference_as_percent_of_the_mean_size": 94.7, "mean_absolute_difference_in_changes_between_members_as_percent_of_their_mean_size": 48.2}, "RPBE against r²SCAN": {"on_each_member's_sign": {"agree": 4, "disagree": 0}, "on_each_pair's_order": {"agree": 5, "disagree": 1}, "mean_difference": 0.079, "mean_absolute_difference_as_percent_of_the_mean_size": 57.3, "mean_absolute_difference_in_changes_between_members_as_percent_of_their_mean_size": 14.3}}}, {"quantity": "the ballistic conductance per area along [1-21], in 1/(fΩ m²)", "methods_and_checks": ["Plane-wave DFT in VASP, for perfect, free-standing cuts through the crystal, relaxed in r²SCAN in their shortest repeat, and scaled to each other method's lattice. Sizes are nominal. The ballistic conductance counts the open channels at 300 K, and isn't a resistivity. It hasn't been checked against measurements."], "members": [{"member": "0.51 nm, of Co8Si8", "note": "A start with moments didn't settle or gave no result, so a lower magnetic state may be missed. It has moments in r²SCAN, unlike the bulk in these runs. r²SCAN tends to overestimate a metal's moments, so they may be too large or spurious. The methods differ by over half on the largest moment, which is part of their spread.", "r²SCAN": 0.231, "PBEsol": 0.408, "RPBE": 0.318}, {"member": "0.76 nm, of Co12Si12", "note": "It has moments in r²SCAN, unlike the bulk in these runs. r²SCAN tends to overestimate a metal's moments, so they may be too large or spurious. The methods differ by over half on the largest moment, which is part of their spread.", "r²SCAN": 0.181, "PBEsol": 0.285, "RPBE": 0.266}, {"member": "1.27 nm, of Co20Si20", "note": "It has moments in r²SCAN, unlike the bulk in these runs. r²SCAN tends to overestimate a metal's moments, so they may be too large or spurious. The methods differ by over half on the largest moment, which is part of their spread.", "r²SCAN": 0.0671, "PBEsol": 0.206, "RPBE": 0.151}, {"member": "1.77 nm, of Co28Si28", "note": "It has moments in r²SCAN, unlike the bulk in these runs. r²SCAN tends to overestimate a metal's moments, so they may be too large or spurious. The methods differ by over half on the largest moment, which is part of their spread.", "r²SCAN": 0.0699, "PBEsol": 0.176, "RPBE": 0.128}], "agreement": {"margin": 0.002, "all methods": {"on_each_member's_sign": {"agree": 4, "disagree": 0}, "on_each_pair's_order": {"agree": 5, "disagree": 1}}, "PBEsol against r²SCAN": {"on_each_member's_sign": {"agree": 4, "disagree": 0}, "on_each_pair's_order": {"agree": 5, "disagree": 1}, "mean_difference": 0.131, "mean_absolute_difference_as_percent_of_the_mean_size": 95.8, "mean_absolute_difference_in_changes_between_members_as_percent_of_their_mean_size": 41.8}, "RPBE against r²SCAN": {"on_each_member's_sign": {"agree": 4, "disagree": 0}, "on_each_pair's_order": {"agree": 5, "disagree": 1}, "mean_difference": 0.0785, "mean_absolute_difference_as_percent_of_the_mean_size": 57.2, "mean_absolute_difference_in_changes_between_members_as_percent_of_their_mean_size": 14.6}}}, {"quantity": "the excess energy over the bulk and any surplus element, for the nominal surface, as a mean of both faces, in J/m²", "methods_and_checks": ["Plane-wave DFT in VASP, for perfect, free-standing cuts through the crystal, relaxed in r²SCAN in their shortest repeat, and scaled to each other method's lattice. Sizes are nominal. The ballistic conductance counts the open channels at 300 K, and isn't a resistivity. It hasn't been checked against measurements."], "members": [{"member": "0.51 nm, of Co8Si8", "note": "A start with moments didn't settle or gave no result, so a lower magnetic state may be missed. It has moments in r²SCAN, unlike the bulk in these runs. r²SCAN tends to overestimate a metal's moments, so they may be too large or spurious. The methods differ by over half on the largest moment, which is part of their spread.", "r²SCAN": 2.25, "PBEsol": 2.63, "RPBE": 2.01}, {"member": "0.76 nm, of Co12Si12", "note": "It has moments in r²SCAN, unlike the bulk in these runs. r²SCAN tends to overestimate a metal's moments, so they may be too large or spurious. The methods differ by over half on the largest moment, which is part of their spread.", "r²SCAN": 2.34, "PBEsol": 2.68, "RPBE": 2.08}, {"member": "1.27 nm, of Co20Si20", "note": "It has moments in r²SCAN, unlike the bulk in these runs. r²SCAN tends to overestimate a metal's moments, so they may be too large or spurious. The methods differ by over half on the largest moment, which is part of their spread.", "r²SCAN": 2.37, "PBEsol": 2.71, "RPBE": 2.1}, {"member": "1.77 nm, of Co28Si28", "note": "It has moments in r²SCAN, unlike the bulk in these runs. r²SCAN tends to overestimate a metal's moments, so they may be too large or spurious. The methods differ by over half on the largest moment, which is part of their spread.", "r²SCAN": 2.37, "PBEsol": 2.71, "RPBE": 2.1}], "agreement": {"margin": 0.03, "all methods": {"on_each_member's_sign": {"agree": 4, "disagree": 0}, "on_each_pair's_order": {"agree": 3, "disagree": 0, "too_close_to_tell": 3}}, "PBEsol against r²SCAN": {"on_each_member's_sign": {"agree": 4, "disagree": 0}, "on_each_pair's_order": {"agree": 3, "disagree": 0, "too_close_to_tell": 3}, "mean_difference": 0.35, "mean_absolute_difference_as_percent_of_the_mean_size": 15.0, "mean_absolute_difference_in_changes_between_members_as_percent_of_their_mean_size": 30.8}, "RPBE against r²SCAN": {"on_each_member's_sign": {"agree": 4, "disagree": 0}, "on_each_pair's_order": {"agree": 3, "disagree": 0, "too_close_to_tell": 3}, "mean_difference": -0.26, "mean_absolute_difference_as_percent_of_the_mean_size": 11.1, "mean_absolute_difference_in_changes_between_members_as_percent_of_their_mean_size": 25.6}}}]}